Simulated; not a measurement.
{"formula": "Ca3LaBi3", "space_group": "P2_13", "property": "band gap", "method": {"name": "HSE06, without phonons or spin–orbit coupling, but for the values that name the coupling", "program": "dft", "known_error": "In our tests on 56 compounds of Tl, Pb or Bi, HSE06 without spin–orbit coupling missed the measured gap by 0.5 eV on average, and was usually too wide."}, "notes": ["HSE06's band edges were sought on its k-mesh, at points where the ground state's bands lie at or near their edges, and where its own levels pointed to a narrower gap. So a place that symmetry doesn't fix is usually taken from those bands, and is only rough.", "The change that spin–orbit coupling makes to the gap is from HSE06 made self-consistent with it.", "The gap with the coupling is the one to compare with measurement.", "In our tests on 16 gaps under 4 eV, HSE06 with the coupling was 0.2 eV narrower than measured on average, and it can be 1 eV narrower in an ionic crystal.", "Coordinates of k are in the reciprocal axes of the conventional cell.", "The remaining notes are on the crystal's structure and ground state.", "The ground state's band edges weren't searched for again with spin–orbit coupling, so its gap with that may be too wide. The ground state's two gaps alone don't show whether spin–orbit coupling has inverted the bands."], "caution": "Some of these results are doubtful; see the notes after them.", "values": {"band_gap_eV": 1.06, "gap_type": "indirect", "valence_top_at": "Γ", "conduction_bottom_at": "near k = (0.33, 0, 0)", "least_direct_gap_eV": 1.11, "least_direct_gap_at": "Γ", "band_gap_with_spin_orbit_eV": 0.51, "gap_type_with_spin_orbit": "indirect, but nearly direct", "least_direct_gap_with_spin_orbit_eV": 0.54}, "structure": {"cell": {"a": 9.691}, "sites": [["Ca", "4a", 0.0712, 0.0712, 0.0712], ["Ca", "4a", 0.5744, 0.5744, 0.5744], ["Ca", "4a", 0.8209, 0.8209, 0.8209], ["La", "4a", 0.3189, 0.3189, 0.3189], ["Bi", "12b", 0.0025, 0.7496, 0.123]], "relaxed_in": "r²SCAN+rVV10", "starting_structure": "a guess, made by putting other elements into another crystal's structure, and relaxing or resizing it with learned potentials"}, "ground_state": {"method": "r²SCAN+rVV10", "program": "dft", "energy_above_hull_meV_per_atom": 0, "band_gap_eV": 0.93, "band_gap_with_spin_orbit_eV": 0.46, "magnetic_order": "none"}, "notes_on_the_results": {"notes": ["At their nearest, the two edges' k-points lie 0.22 Å⁻¹ apart.", "In so narrow a gap the coupling may have inverted the bands, which this calculation doesn't check."]}, "run_times": {"this_property": ["HSE06 single point with band energies, 2 runs (28 atoms, 3×3×3 k-mesh): 58 s (bands at 1 k-point) and 60 s (bands at 3 k-points) on 32 vCPUs (AMD EPYC).", "HSE06 single point with band energies (28 atoms, 4 k-points, bands at 3 k-points): 39 s on 16 vCPUs (AMD EPYC).", "HSE06+SOC single point (28 atoms, 3×3×3 k-mesh): 6.4 min on 32 vCPUs (AMD EPYC).", "HSE06+SOC single point with band energies (28 atoms, 3×3×3 k-mesh, bands at 1 k-point): 7.8 min on 32 vCPUs (AMD EPYC).", "Together these used 8.8 vCPU-hours."]}}